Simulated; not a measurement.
{"title": "C dissolved in TiN, between its sites and at its vacancies", "series": ["C in conducting nitrides, at vacancies", "C in conducting nitrides, between the sites", "Light impurities in TiN, at N vacancies", "Light impurities in TiN, at Ti vacancies", "Light impurities in TiN, between the sites"], "method": "Plane-wave PAW DFT in VASP 6.6.1, in a neutral periodic cell of the ideal crystal, of fixed size, with no spin–orbit coupling. The supercells have no spin, though PBEsol tested the guest's main structures for a moment. The learned potentials PET-OMat-S 1.0 and PET-MAD-S 1.6 proposed structures and shaped the optimiser's steps, and give none of the values. r²SCAN relaxed them with quicker settings: a coarse 2×2×2 k-mesh, a smearing of 0.2 eV, a cutoff of 400 eV, and softer PAW datasets, some with fewer semicore shells. Those also gave the guest's force constants, by central differences with the host held still. Its final energies are single points at 500 eV, with the recommended or harder datasets, on a 5×5×5 mesh in the coarse mesh's density (Harris's energy), extrapolated from a smearing of 0.1 eV to none. For those each structure was given any symmetry that it had within 0.1 Å, and stretched to those datasets' lattice, which was relaxed at 800 eV. r²SCAN+rVV10, PBEsol and RPBE gave single points at those structures on the coarse mesh, stretched to each one's own lattice (for r²SCAN+rVV10 only to first order, by the pressure), and take r²SCAN's correction for the mesh and its force constants. Each relaxed its own gases and elements.", "search": "Each potential relaxed the guest from starts all over the crystal and within 2.8 Å of each vacancy, and shook the lowest forms. Forms with a neighbour of another element in the vacancy, and the guest at that neighbour's site, were also sought. r²SCAN screened the unlike low ones by single points, and relaxed the likeliest. A lower form can be missed, and the guest meets no other defect or guest. Twenty random cases were searched again, harder and from another seed but with the same potentials. They gave no lower interstitial, and one trap that was 0.04 eV lower. ", "definitions": "A solution energy is that of putting one guest atom in the crystal, in the lowest form found, and is positive where that costs energy. It's static unless it has the zero-point energies, of the guest and the gas alone. At a vacancy the guest may take the empty site or lie beside it, and the removed atom joins its own pure element (N₂ gas; hexagonal close-packed Ti), so those energies are lower in a crystal that is poor in that element, and the sites are not for one equilibrium. A binding energy is that gained when an interstitial guest meets a vacancy that is already there. A solubility is the guests per host atom in equilibrium with 1 bar of each named gas, for an ideal gas and guests that don't meet. Above about −2 it only says how far the guest's activity must fall for the solution to be dilute, and any compound that the guest forms with the host would cap it. Values at a temperature count the guest's own harmonic vibrations and its equivalent places, but not the host's vibrations, expansion, melting or changes of phase, which can be worth a decade or two. A relaxation volume is the defect's swelling of the crystal at a fixed shape: the rise in the cell's pressure times its volume, over the bulk modulus for an even scaling of the perfect crystal. A free crystal's can differ much where the crystal is anisotropic or its atoms shift under pressure, and a small one even in sign. The strain energy is roughly what the even swelling would release, and hasn't been taken off.", "known_errors": "We found no sound measurement for this sort of guest and host, so these values are unchecked. In tests, a still finer mesh moved solution and binding energies by up to 0.07 eV (6%) in eight cases, harder datasets at 600 eV by up to 0.04 eV (1%) in six, and a self-consistent density moved five solution energies by up to 0.03 eV (1%). Seventeen metals' vacancies were within 3% of a second program's. The fine mesh's own correction can be 0.6 eV (20 to 60%), so the other methods, which borrow it, aren't wholly independent. The cell's size wasn't tested. Relaxation volumes come from the coarse mesh, and were up to 12% off for five interstitials, and probably about 20% for copper's vacancy, though one doubtful test gave 50%.", "host": {"name": "TiN", "structure": "rock salt", "space_group": "Fm-3m (225)", "r²SCAN lattice constants, Å": [4.239, 4.239, 4.239], "r²SCAN bulk modulus, under a uniform stretch with no relaxation, GPa": 293, "supercell": "128 sites, about 12 Å or more from their images", "formation energy, eV per atom": {"r²SCAN": -1.93, "r²SCAN+rVV10": -2.02, "PBEsol": -1.93, "RPBE": -1.51}, "r²SCAN mean Bader charges, e": {"Ti": 1.81, "N": -1.81}}, "forms": {"as an interstitial": {"solution energy, eV": {"from diamond": {"static": {"r²SCAN": 5.62, "r²SCAN+rVV10": 5.7, "PBEsol": 5.74, "RPBE": 5.29}}, "from CH₄, leaving H₂": {"static": {"r²SCAN": 6.96, "r²SCAN+rVV10": 6.92, "PBEsol": 7.03, "RPBE": 6.74}, "with zero-point energies": {"r²SCAN": 6.42, "r²SCAN+rVV10": 6.38, "PBEsol": 6.5, "RPBE": 6.21}}}, "agreement": "r²SCAN, r²SCAN+rVV10, PBEsol and RPBE put the static solution energy from diamond from 5.29 to 5.74 eV, a spread of 8% of r²SCAN's value.", "log₁₀ of the solubility in this form": {"under CH₄ and H₂": {"100 °C": {"r²SCAN": -83.1, "r²SCAN+rVV10": -82.5, "PBEsol": -84.1, "RPBE": -80.2}, "400 °C": {"r²SCAN": -43.5, "r²SCAN+rVV10": -43.1, "PBEsol": -44.1, "RPBE": -41.9}, "800 °C": {"r²SCAN": -24.8, "r²SCAN+rVV10": -24.6, "PBEsol": -25.3, "RPBE": -23.8}}}, "r²SCAN's lowest form": {"form": "The guest is on a site of N, 0.06 Å from its centre. An atom of N (1.4 Å from the guest) lies off the sites, or shares one.", "guest's nearest atoms' distances, Å": {"N": [1.37]}, "guest's Bader charge, e": -0.81, "guest's Bader volume, Å³": 9.6, "quanta of the guest's vibrations, meV": [64, 64, 117], "relaxation volume, Å³": 12.0, "strain energy of the fixed cell, eV": 0.11, "atoms around the guest (x y z from it, Å)": "N -0.79 0.79 -0.79; Ti -0.02 -2.12 -0.02; Ti -0.02 0.02 2.12; Ti 2.12 0.02 -0.02; Ti -2.29 -0.05 0.05; Ti 0.05 -0.05 -2.29; Ti 0.05 2.29 0.05; N 2.09 0.04 2.09; N 2.09 -2.09 -0.04; N -0.04 -2.09 2.09; N -0.03 2.18 2.10; N -0.03 -2.10 -2.18; N 2.10 2.18 -0.03; N 2.10 0.03 -2.18; N -2.18 -2.10 -0.03; N -2.18 0.03 2.10; N -2.29 -0.07 -2.29; N -2.29 2.29 0.07; N 0.07 2.29 -2.29"}, "other low forms": [{"static energy over that form, eV": {"r²SCAN": 0.15, "r²SCAN+rVV10": 0.16, "PBEsol": 0.27, "RPBE": 0.14}, "in r²SCAN": {"form": "The guest is on a site of N, 0.44 Å from its centre. Site with no atom of its own within 0.7 Å: N (0.4 Å from the guest). An atom of N (1.3 Å from the guest) lies off the sites, or shares one.", "guest's nearest atoms' distances, Å": {"N": [1.32]}, "guest's Bader charge, e": -0.56, "guest's Bader volume, Å³": 8.3, "quanta of the guest's vibrations, meV": [64, 73, 138], "relaxation volume, Å³": 13.0, "strain energy of the fixed cell, eV": 0.13, "atoms around the guest (x y z from it, Å)": "N -0.93 0.93 0.00; Ti -0.24 -1.97 0.00; Ti 1.97 0.24 0.00; Ti -0.32 0.32 2.05; Ti -0.32 0.32 -2.05; N 1.86 -1.86 0.00; Ti -2.65 0.17 0.00; Ti -0.17 2.65 0.00; N -0.30 -1.85 -2.13; N 1.85 0.30 2.13; N 1.85 0.30 -2.13; N -0.30 -1.85 2.13; N 1.85 2.43 0.00; N -2.43 -1.85 0.00; N -0.30 2.47 2.13; N -2.47 0.30 -2.13; N -0.30 2.47 -2.13; N -2.47 0.30 2.13; Ti 1.81 -1.81 2.13; Ti 1.81 -1.81 -2.13"}}]}, "at the N vacancy": {"lone vacancy's formation energy, eV": {"r²SCAN": 3.05, "r²SCAN+rVV10": 3.25, "PBEsol": 2.83, "RPBE": 2.11}, "solution energy, with the making of the vacancy, eV": {"from diamond": {"static": {"r²SCAN": 1.55, "r²SCAN+rVV10": 1.7, "PBEsol": 1.83, "RPBE": 1.06}}, "from CH₄, leaving H₂": {"static": {"r²SCAN": 2.9, "r²SCAN+rVV10": 2.92, "PBEsol": 3.12, "RPBE": 2.5}, "with zero-point energies": {"r²SCAN": 2.35, "r²SCAN+rVV10": 2.38, "PBEsol": 2.59, "RPBE": 1.98}}}, "binding energy, eV": {"static": {"r²SCAN": 7.12, "r²SCAN+rVV10": 7.25, "PBEsol": 6.74, "RPBE": 6.34}, "with zero-point energies": {"r²SCAN": 7.12, "r²SCAN+rVV10": 7.25, "PBEsol": 6.74, "RPBE": 6.35}}, "agreement": "r²SCAN, r²SCAN+rVV10, PBEsol and RPBE put the static binding energy from 6.34 to 7.25 eV, a spread of 13% of r²SCAN's value.", "log₁₀ of the vacancies per host atom that would trap half of the guests": {"100 °C": {"r²SCAN": -95.5, "r²SCAN+rVV10": -97.3, "PBEsol": -90.4, "RPBE": -85.1}, "400 °C": {"r²SCAN": -52.6, "r²SCAN+rVV10": -53.6, "PBEsol": -49.8, "RPBE": -46.8}, "800 °C": {"r²SCAN": -32.7, "r²SCAN+rVV10": -33.3, "PBEsol": -31.0, "RPBE": -29.1}}, "in r²SCAN": {"form": "The guest is on a site of N, 0.0 Å from its centre.", "guest's nearest atoms' distances, Å": {"Ti": [2.1, 2.1, 2.1, 2.1, 2.1, 2.1]}, "guest's Bader charge, e": -1.94, "guest's Bader volume, Å³": 11.8, "quanta of the guest's vibrations, meV": [81, 81, 81], "relaxation volume, Å³": 1.7, "strain energy of the fixed cell, eV": 0.0, "atoms around the guest (x y z from it, Å)": "Ti -2.10 0.00 0.00; Ti 0.00 -2.10 0.00; Ti 0.00 0.00 2.10; Ti 0.00 0.00 -2.10; Ti 0.00 2.10 0.00; Ti 2.10 0.00 0.00; N 0.00 2.13 2.13; N 0.00 -2.13 -2.13; N 2.13 0.00 2.13; N 2.13 -2.13 0.00; N -2.13 0.00 -2.13; N -2.13 2.13 0.00; N 2.13 2.13 0.00; N 2.13 0.00 -2.13; N 0.00 2.13 -2.13; N -2.13 -2.13 0.00; N -2.13 0.00 2.13; N 0.00 -2.13 2.13"}}, "at the Ti vacancy": {"lone vacancy's formation energy, eV": {"r²SCAN": 3.05, "r²SCAN+rVV10": 3.24, "PBEsol": 3.66, "RPBE": 2.8}, "solution energy, with the making of the vacancy, eV": {"from diamond": {"static": {"r²SCAN": 7.47, "r²SCAN+rVV10": 7.67, "PBEsol": 8.11, "RPBE": 6.99}}, "from CH₄, leaving H₂": {"static": {"r²SCAN": 8.82, "r²SCAN+rVV10": 8.89, "PBEsol": 9.4, "RPBE": 8.44}, "with zero-point energies": {"r²SCAN": 8.31, "r²SCAN+rVV10": 8.37, "PBEsol": 8.9, "RPBE": 7.94}}}, "binding energy, eV": {"static": {"r²SCAN": 1.2, "r²SCAN+rVV10": 1.27, "PBEsol": 1.29, "RPBE": 1.1}, "with zero-point energies": {"r²SCAN": 1.17, "r²SCAN+rVV10": 1.24, "PBEsol": 1.26, "RPBE": 1.07}}, "agreement": "r²SCAN, r²SCAN+rVV10, PBEsol and RPBE put the static binding energy from 1.10 to 1.29 eV, a spread of 16% of r²SCAN's value.", "log₁₀ of the vacancies per host atom that would trap half of the guests": {"100 °C": {"r²SCAN": -15.9, "r²SCAN+rVV10": -16.9, "PBEsol": -17.1, "RPBE": -14.5}, "400 °C": {"r²SCAN": -8.7, "r²SCAN+rVV10": -9.3, "PBEsol": -9.5, "RPBE": -8.0}, "800 °C": {"r²SCAN": -5.4, "r²SCAN+rVV10": -5.8, "PBEsol": -5.9, "RPBE": -4.9}}, "in r²SCAN": {"form": "The guest is on a site of N, 0.34 Å from its centre. Site with no atom of its own within 0.7 Å: Ti (2.5 Å from the guest). An atom of N (1.3 Å from the guest) lies off the sites, or shares one.", "guest's nearest atoms' distances, Å": {"N": [1.3]}, "guest's Bader charge, e": -0.58, "guest's Bader volume, Å³": 8.0, "quanta of the guest's vibrations, meV": [79, 79, 151], "relaxation volume, Å³": 4.1, "strain energy of the fixed cell, eV": 0.01, "atoms around the guest (x y z from it, Å)": "N -1.30 0.00 0.00; Ti 1.88 0.00 0.00; Ti -0.43 0.00 2.07; Ti -0.43 -2.07 0.00; Ti -0.43 2.07 0.00; Ti -0.43 0.00 -2.07; N 1.81 -2.15 0.00; N 1.81 0.00 2.15; N 1.81 0.00 -2.15; N 1.81 2.15 0.00; N -0.35 2.11 2.11; N -0.35 -2.11 -2.11; N -0.35 2.11 -2.11; N -0.35 -2.11 2.11; N -2.51 2.27 0.00; N -2.51 0.00 -2.27; N -2.51 0.00 2.27; N -2.51 -2.27 0.00; Ti 1.79 -2.12 2.12; Ti 1.79 2.12 2.12; Ti 1.79 -2.12 -2.12; Ti 1.79 2.12 -2.12"}}}, "run_times": ["a perfect crystal, relaxed in r²SCAN in VASP, 4 runs (2 atoms): 68 to 251 s each on 32 vCPUs (AMD EPYC).", "a perfect crystal, relaxed in PBEsol in VASP, 3 runs (2 atoms): 49 to 151 s each on 32 vCPUs (AMD EPYC).", "a perfect crystal, relaxed in RPBE in VASP, 3 runs (2 atoms): 35 to 138 s each on 32 vCPUs (AMD EPYC, Intel Xeon).", "a perfect crystal, relaxed in r²SCAN+rVV10 in VASP, 3 runs (2 atoms): 68 to 262 s each on 32 vCPUs (AMD EPYC).", "a reference gas, relaxed in r²SCAN in VASP, with its vibrations, 3 runs (2 to 5 atoms): 197 to 443 s each on 16 vCPUs (AMD EPYC).", "a reference gas, relaxed in PBEsol in VASP, with its vibrations, 3 runs (2 to 5 atoms): 131 to 223 s each on 16 vCPUs (AMD EPYC).", "a reference gas, relaxed in RPBE in VASP, with its vibrations, 3 runs (2 to 5 atoms): 90 to 269 s each on 16 vCPUs (AMD EPYC, Intel Xeon).", "a reference gas, relaxed in r²SCAN+rVV10 in VASP, with its vibrations, 3 runs (2 to 5 atoms): 550 to 2,214 s each on 16 vCPUs (AMD EPYC).", "single points in r²SCAN and r²SCAN+rVV10 in VASP, with Bader charges by critic2, and r²SCAN's levels on the fine mesh, 8 runs (127 to 129 atoms): 2,379 to 7,876 s each on 32 vCPUs (AMD EPYC, Intel Xeon).", "a PBEsol single point in VASP, on the coarse mesh, 8 runs (127 to 129 atoms): 837 to 1,234 s each on 16 vCPUs (AMD EPYC, Intel Xeon).", "a RPBE single point in VASP, on the coarse mesh, 8 runs (127 to 129 atoms): 903 to 1,580 s each on 16 vCPUs (AMD EPYC, Intel Xeon).", "a search for forms and paths with the learned potential PET-OMat-S 1.0, which only proposes structures (129 atoms): 4,258 s on 8 vCPUs (AMD EPYC).", "a search for forms and paths with the learned potential PET-MAD-S 1.6, which only proposes structures (129 atoms): 5,909 s on 8 vCPUs (AMD EPYC).", "the choice of the next runs, with any further paths from the learned potential PET-OMat-S 1.0, 15 runs: 2 to 9 s each on 4 vCPUs (AMD EPYC, Intel Xeon).", "a r²SCAN single point in VASP, to screen a proposed structure, 62 runs (128 to 129 atoms): 616 to 1,767 s each on 16 vCPUs (AMD EPYC, Intel Xeon).", "a r²SCAN relaxation in VASP, with the guest's force constants, 7 runs (128 to 129 atoms): 2,072 to 3,996 s each on 32 vCPUs (AMD EPYC, Intel Xeon).", "a r²SCAN search for a saddle in VASP, with the guest's force constants and a descent to its ends, 5 runs (129 atoms): 2,120 to 7,402 s each on 32 vCPUs (AMD EPYC, Intel Xeon).", "a r²SCAN search for a saddle in VASP, from an elastic band, with the guest's force constants and a descent to its ends, 3 runs (129 atoms): 8,183 to 14,423 s each on 32 vCPUs (AMD EPYC, Intel Xeon).", "PBEsol single points in VASP, with and without spin, 4 runs (128 to 129 atoms): 1,573 to 2,395 s each on 16 vCPUs (AMD EPYC, Intel Xeon).", "a search for single sites' forms with the learned potential PET-MAD-S 1.6, which only proposes structures, 2 runs (127 atoms): 473 to 630 s each on 4 vCPUs (AMD EPYC).", "a search for single sites' forms with the learned potential PET-OMat-S 1.0, which only proposes structures, 2 runs (127 atoms): 373 to 538 s each on 4 vCPUs (AMD EPYC).", "a r²SCAN relaxation in VASP, 2 runs (127 atoms): 1,274 to 1,331 s each on 32 vCPUs (AMD EPYC).", "a search for the guest's forms at a vacancy with the learned potential PET-OMat-S 1.0, which only proposes structures, 4 runs (128 atoms): 133 to 162 s each on 8 vCPUs (AMD EPYC).", "a search for the guest's forms at a vacancy with the learned potential PET-MAD-S 1.6, which only proposes structures, 2 runs (128 atoms): 91 to 146 s each on 8 vCPUs (AMD EPYC, Intel Xeon)."]}